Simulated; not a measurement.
{"material": "R-3c AlF₃(10-11) on P6₃/mmc MoSe₂(0001)", "family": "junctions of semiconductors and insulators", "design": {"substrate": "MoSe2", "film": "AlF3", "fit": 1}, "method": "One abrupt interface between two stoichiometric slabs in vacuum, at 0 K, with the film strained to the substrate. Indices are on the axes of each space group's standard setting. Each crystal was relaxed beforehand in r²SCAN+rVV10 in VASP. The learned potential PET-MAD ranked its faces and endings, and with D3 chose the arrangement, and but for magnetic metals and some other magnets set the film's thinning and inner displacements and each slab's far face, which DFT holds as they are. r²SCAN+rVV10 in our DFT code (PAW, 480 eV, dipole correction) relaxed up to 6 Å on each side of the interface, and the same atoms of each slab alone, for up to three pairs of endings. The values are those of the pair with the highest work of separation less the cost of its two cuts, which is the potential's less what the bare slabs gain in DFT. Band edges are those of the unstrained bulk crystals in HSE06, plus any spin–orbit shift from r²SCAN in VASP, lined up by the atoms' potentials in each slab's middle, and followed to the interface along any field there.", "check_against_measurements": {"summary": "The valence offsets were compared with published measurements on 103 pairs, whatever face was measured, and the conduction offsets on 40, many of them derived from measured gaps. They were 0.91 and 0.93 eV off (root mean square). Half of the valence offsets were within 0.38 eV, but 19 missed by over 1 eV, and the worst by 3.9 eV. Sorted afterwards, those with a face that is said to be made neutral by a partly filled plane, or with a warning of a field, did no better than predicting no change, and those with a gap of over 6 eV were about 1.2 eV off. The work and the dipole are unchecked. About a fifth of the library was added after this comparison: most of its magnets, ordered alloys and semimetals, every crystal of over 24 atoms, and those with Pr, Nd or a noble gas.", "properties": {"valence offset": {"bar": "missed, with a mean error in a change of 0.92 eV, against a bar of 0.35 and 1.76 for predicting no change", "least_change_taken_as_resolved": "0.95 eV"}, "conduction offset": {"bar": "missed, with a mean error in a change of 0.70 eV, against a bar of 0.35 and 1.42 for predicting no change", "least_change_taken_as_resolved": "0.95 eV"}}}, "known_limit": "Our DFT code often warns that a k-mesh, which is shifted off Γ, lacks the crystal's symmetry. For 107 bulk crystals with that warning, the HSE06 gaps were within 0.1 eV of VASP's. Its effect on the slabs is untested.", "warnings": ["Nothing tests how far the two crystals would react in time, or whether this interface could be grown. Other faces, endings or oxygen contents can give very different values."], "caution": "Some of these results are doubtful; see the notes after them.", "substrate": {"formula": "MoSe2", "space_group": "P6_3/mmc", "lattice_lengths_A": [3.31, 3.31, 13.126], "face": "(0001)", "cells_in_the_ending": 1, "outer_planes_before_relaxing": "Se, Mo at 1.7 Å", "on_the_relaxed_bare_face": "each element's outermost atom lies at a depth of 0.0 Å for Se and 1.7 Å for Mo", "hse06_gap_eV": 1.4, "r2scan_rvv10_gap_without_spin_orbit_coupling_eV": 1.0, "spin_orbit_coupling_included": true, "bare_ionisation_energy_eV": 5.4, "bare_electron_affinity_eV": 4.0}, "film": {"formula": "AlF3", "space_group": "R-3c", "lattice_lengths_A": [4.795, 4.795, 12.48], "face": "(10-11)", "cells_in_the_ending": 2, "outer_planes_before_relaxing": "F, F₂ at 0.4 Å, Al₂ at 1.0 Å, F₂ at 1.6 Å", "on_the_relaxed_bare_face": "each element's outermost atom lies at a depth of 0.0 Å for F and 1.5 Å for Al", "note": "The lattice lengths are the unstrained crystal's, and the bare levels the strained film's.", "hse06_gap_eV": 10.75, "r2scan_rvv10_gap_without_spin_orbit_coupling_eV": 9.22, "spin_orbit_coupling_included": false, "bare_ionisation_energy_eV": 14.04, "bare_electron_affinity_eV": 3.3}, "fit": "4 cells of AlF₃(10-11) on 9 of MoSe₂(0001), with [01-1-1] along [11-20], in 85.4 Å² and 268 atoms; the film is strained by +3.5% and −1.9% in the plane and +0.6% along its normal", "values": {"valence_offset_eV": -8.43, "conduction_offset_eV": 0.91, "work_of_separation_J_per_m2": 0.16, "shortest_distance_across_A": 3.05, "interface_dipole_eV": 0.21, "alignment": "straddling (type I), with the lower conduction edge in MoSe₂ and the higher valence edge in MoSe₂"}, "standard_errors": {}, "definitions": {"valence_offset_eV": "The film's valence edge less the substrate's.", "conduction_offset_eV": "The film's conduction edge less the substrate's.", "work_of_separation_J_per_m2": "The energy to part the interface into two relaxed slabs, with the film still strained.", "shortest_distance_across_A": "The shortest distance between an atom of the substrate and one of the film.", "interface_dipole_eV": "How far joining raises the film's levels against the substrate's, from where a common vacuum level puts them."}, "search": ["the learned potential PET-MAD, with D3's dispersion, relaxed 32 placings, and has a work of separation of 0.32 J/m² for this one", "MoSe₂ ends, before relaxing and in one cell of its face, in Se, Mo at 1.7 Å", "AlF₃(10-11) is made neutral by a partly filled outer plane, and ends, before relaxing and in 2 cells of its face, in F, F₂ at 0.4 Å, Al₂ at 1.0 Å, F₂ at 1.6 Å"], "other_endings": [], "bonding": "shortest distance across 3.05 Å (F–Se, the film's atom first); contacts within 1.17 times their covalent radii and 0.7 Å of both atoms' shortest: none", "structure": {"cell_A": [[9.93, 0.0, 0.0], [-4.965, 8.6, 0.0], [0.0, 0.0, 60.48]], "symbols": "Se Mo Se Se Mo Se Se Mo Se Se Mo Se Se Mo Se Se Mo Se Se Mo Se Se Mo Se Se Mo Se Se Mo Se Se Mo Se Se Mo Se Se Mo Se Se Mo Se Se Mo Se Se Mo Se Se Mo Se Se Mo Se Se Mo Se Se Mo Se Se Mo Se Se Mo Se Se Mo Se Se Mo Se Se Mo Se Se Mo Se Se Mo Se Se Mo Se Se Mo Se Se Mo Se Se Mo Se Se Mo Se Se Mo Se Se Mo Se Se Mo Se Se Mo Se F F F Al Al F F F F F F Al Al F F F F F F Al Al F F F F F F Al Al F F F F F F Al Al F F F F F F Al Al F F F F F F Al Al F F F F F F Al Al F F F F F F Al Al F F F F F F Al Al F F F F F F Al Al F F F F F F Al Al F F F F F F Al Al F F F F F F Al Al F F F F F F Al Al F F F F F F Al Al F F F F F F Al Al F F F F F F Al Al F F F F F F Al Al F F F F F F Al Al F F F", "substrate_atoms": 108, "positions_from_the_learned_potential_A": [[1.66, 0.96, 7.18], [0.0, 1.91, 8.83], [1.66, 0.95, 10.48], [0.0, 1.91, 13.76], [1.66, 0.96, 15.42], [0.0, 1.91, 17.08], [1.66, 0.96, 20.33], [0.0, 1.91, 21.99], [1.66, 0.96, 23.65], [0.0, 1.92, 26.9], [1.66, 0.96, 28.55], [0.01, 1.93, 30.21], [0.0, 3.82, 7.18], [-1.65, 4.78, 8.83], [0.0, 3.82, 10.48], [-1.66, 4.78, 13.76], [0.0, 3.82, 15.42], [-1.66, 4.78, 17.08], [0.0, 3.82, 20.33], [-1.66, 4.78, 21.99], [0.0, 3.82, 23.65], [-1.66, 4.79, 26.9], [0.0, 3.83, 28.55], [-1.65, 4.81, 30.19], [-1.65, 6.69, 7.18], [-3.31, 7.64, 8.83], [-1.65, 6.69, 10.48], [-3.31, 7.64, 13.76], [-1.66, 6.69, 15.42], [-3.31, 7.64, 17.08], [-1.66, 6.69, 20.33], [-3.31, 7.64, 21.99], [-1.66, 6.69, 23.65], [-3.31, 7.65, 26.89], [-1.65, 6.71, 28.53], [-3.29, 7.65, 30.21], [4.97, 0.96, 7.18], [3.31, 1.91, 8.83], [4.97, 0.95, 10.48], [3.31, 1.91, 13.76], [4.96, 0.96, 15.42], [3.31, 1.91, 17.08], [4.96, 0.96, 20.33], [3.31, 1.91, 21.99], [4.96, 0.96, 23.65], [3.31, 1.92, 26.9], [4.97, 0.96, 28.55], [3.32, 1.91, 30.21], [3.31, 3.82, 7.18], [1.66, 4.78, 8.83], [3.31, 3.82, 10.48], [1.66, 4.78, 13.76], [3.31, 3.82, 15.42], [1.66, 4.78, 17.08], [3.31, 3.82, 20.33], [1.66, 4.78, 21.99], [3.31, 3.82, 23.65], [1.66, 4.79, 26.9], [3.31, 3.83, 28.56], [1.65, 4.8, 30.21], [1.66, 6.69, 7.18], [0.0, 7.64, 8.83], [1.66, 6.69, 10.48], [0.0, 7.64, 13.76], [1.66, 6.69, 15.42], [0.0, 7.64, 17.08], [1.66, 6.69, 20.33], [0.0, 7.64, 21.99], [1.66, 6.69, 23.65], [0.01, 7.66, 26.88], [1.65, 6.7, 28.55], [-0.0, 7.66, 30.2], [8.28, 0.96, 7.18], [6.62, 1.91, 8.83], [8.28, 0.95, 10.48], [6.62, 1.91, 13.76], [8.27, 0.96, 15.42], [6.62, 1.91, 17.08], [8.27, 0.96, 20.33], [6.62, 1.91, 21.99], [8.27, 0.96, 23.65], [6.63, 1.92, 26.91], [8.28, 0.97, 28.56], [6.61, 1.92, 30.21], [6.62, 3.82, 7.18], [4.97, 4.78, 8.83], [6.62, 3.82, 10.48], [4.96, 4.78, 13.76], [6.62, 3.82, 15.42], [4.96, 4.78, 17.08], [6.62, 3.82, 20.33], [4.96, 4.78, 21.99], [6.62, 3.82, 23.65], [4.97, 4.79, 26.91], [6.63, 3.83, 28.56], [4.97, 4.79, 30.22], [4.97, 6.69, 7.18], [3.31, 7.64, 8.83], [4.97, 6.69, 10.48], [3.31, 7.64, 13.76], [4.96, 6.69, 15.42], [3.31, 7.64, 17.08], [4.96, 6.69, 20.33], [3.31, 7.64, 21.99], [4.96, 6.69, 23.65], [3.32, 7.66, 26.91], [4.97, 6.7, 28.56], [3.3, 7.65, 30.22], [1.84, 7.05, 52.53], [4.69, 8.5, 53.29], [2.47, 3.8, 53.3], [0.71, 8.19, 52.0], [2.96, 4.2, 51.81], [1.94, 0.73, 51.39], [4.47, 4.92, 51.44], [4.49, 0.78, 50.94], [1.92, 5.14, 50.84], [5.26, 7.13, 50.58], [3.04, 2.85, 50.73], [5.39, 5.5, 49.92], [3.03, 1.13, 50.04], [5.41, 3.8, 49.35], [2.92, 8.06, 49.35], [1.57, 1.56, 49.02], [3.89, 5.74, 48.99], [4.01, 1.77, 48.65], [1.44, 6.09, 48.57], [5.47, 2.58, 47.99], [2.96, 6.9, 47.97], [1.97, 3.42, 47.36], [4.45, 7.72, 47.36], [4.47, 3.72, 47.0], [1.98, 8.02, 47.0], [5.45, 1.4, 46.63], [2.97, 5.7, 46.63], [0.54, 8.3, 46.01], [3.02, 4.0, 46.01], [5.55, 6.6, 45.38], [3.07, 2.3, 45.38], [1.58, 4.29, 45.0], [-0.9, 8.59, 45.0], [4.08, 4.59, 44.66], [1.6, 0.29, 44.66], [5.57, 5.4, 44.02], [3.09, 1.1, 44.02], [2.1, 6.21, 43.4], [4.58, 1.91, 43.4], [4.59, 6.51, 43.03], [2.11, 2.22, 43.03], [5.58, 4.19, 42.67], [-1.87, 8.49, 42.67], [5.63, 2.49, 42.04], [3.15, 6.79, 42.04], [5.68, 0.79, 41.42], [3.2, 5.09, 41.42], [1.71, 7.08, 41.04], [4.19, 2.78, 41.04], [4.21, 7.38, 40.7], [1.72, 3.08, 40.7], [0.73, 8.19, 40.06], [3.21, 3.89, 40.06], [2.22, 0.41, 39.43], [4.71, 4.71, 39.43], [4.72, 0.71, 39.07], [2.24, 5.01, 39.07], [5.7, 7.01, 38.68], [3.22, 2.71, 38.68], [5.72, 5.32, 38.09], [3.26, 1.0, 38.11], [5.71, 3.62, 37.41], [3.27, 7.92, 37.5], [1.81, 1.29, 37.12], [4.27, 5.63, 37.04], [4.28, 1.58, 36.68], [1.8, 5.88, 36.71], [5.79, 2.37, 36.13], [3.23, 6.8, 36.12], [2.32, 3.17, 35.39], [4.67, 7.62, 35.47], [4.89, 3.52, 35.0], [2.23, 7.9, 35.15], [5.99, 1.3, 34.71], [3.26, 5.63, 34.7], [-4.14, 7.91, 34.13], [3.38, 3.98, 34.32], [1.16, 6.92, 33.14], [3.13, 3.6, 32.76], [4.34, 0.21, 33.27], [-3.13, 7.05, 52.53], [-0.27, 8.5, 53.29], [7.44, 3.8, 53.3], [-4.25, 8.19, 52.0], [-2.01, 4.2, 51.81], [6.9, 0.73, 51.39], [-0.5, 4.92, 51.44], [9.45, 0.78, 50.94], [6.88, 5.14, 50.84], [0.29, 7.13, 50.58], [8.0, 2.85, 50.73], [0.43, 5.5, 49.92], [8.0, 1.13, 50.04], [0.45, 3.8, 49.35], [-2.05, 8.06, 49.35], [6.53, 1.56, 49.02], [-1.07, 5.74, 48.99], [-0.95, 1.77, 48.65], [6.4, 6.09, 48.57], [0.51, 2.58, 47.99], [-2.01, 6.9, 47.97], [6.93, 3.42, 47.36], [-0.51, 7.72, 47.36], [-0.5, 3.72, 47.0], [-2.98, 8.02, 47.0], [0.49, 1.4, 46.63], [-2.0, 5.7, 46.63], [-4.43, 8.3, 46.01], [-1.95, 4.0, 46.01], [0.59, 6.6, 45.38], [8.04, 2.3, 45.38], [6.55, 4.29, 45.0], [4.06, 8.59, 45.0], [-0.89, 4.59, 44.66], [6.56, 0.29, 44.66], [0.6, 5.4, 44.02], [8.05, 1.1, 44.02], [-2.87, 6.21, 43.4], [-0.39, 1.91, 43.4], [-0.37, 6.51, 43.03], [7.08, 2.22, 43.03], [0.61, 4.19, 42.67], [3.1, 8.49, 42.67], [0.66, 2.49, 42.04], [-1.82, 6.79, 42.04], [0.72, 0.79, 41.42], [-1.77, 5.09, 41.42], [-3.26, 7.08, 41.04], [-0.77, 2.78, 41.04], [-0.76, 7.38, 40.7], [6.69, 3.08, 40.7], [-4.23, 8.19, 40.06], [-1.75, 3.89, 40.06], [7.19, 0.41, 39.43], [-0.26, 4.71, 39.43], [-0.24, 0.71, 39.07], [-2.73, 5.01, 39.07], [0.74, 7.0, 38.68], [8.19, 2.72, 38.68], [0.77, 5.29, 38.09], [8.22, 1.01, 38.12], [0.79, 3.6, 37.35], [-1.69, 7.9, 37.49], [6.75, 1.3, 37.13], [-0.7, 5.58, 37.06], [-0.7, 1.59, 36.7], [-3.15, 5.87, 36.69], [0.82, 2.31, 36.08], [-1.69, 6.76, 36.14], [7.3, 3.27, 35.57], [-0.18, 7.52, 35.54], [-0.09, 3.44, 34.93], [-2.63, 7.85, 35.09], [0.89, 1.14, 34.76], [-1.56, 5.6, 34.68], [0.68, 8.19, 34.13], [-1.63, 3.93, 34.36], [5.93, 6.26, 33.7], [7.91, 3.37, 32.88], [-4.8, 8.55, 32.73]], "relaxed_positions_A": [[1.66, 0.96, 7.18], [0.0, 1.91, 8.83], [1.66, 0.95, 10.48], [0.0, 1.91, 13.76], [1.66, 0.96, 15.42], [0.0, 1.91, 17.08], [1.66, 0.96, 20.33], [0.0, 1.91, 21.99], [1.66, 0.96, 23.65], [-0.01, 1.92, 26.88], [1.65, 0.96, 28.54], [-0.0, 1.93, 30.19], [0.0, 3.82, 7.18], [-1.65, 4.78, 8.83], [0.0, 3.82, 10.48], [-1.66, 4.78, 13.76], [0.0, 3.82, 15.42], [-1.66, 4.78, 17.08], [0.0, 3.82, 20.33], [-1.66, 4.78, 21.99], [0.0, 3.82, 23.65], [-1.66, 4.78, 26.88], [0.0, 3.83, 28.53], [-1.65, 4.81, 30.18], [-1.65, 6.69, 7.18], [-3.31, 7.64, 8.83], [-1.65, 6.69, 10.48], [-3.31, 7.64, 13.76], [-1.66, 6.69, 15.42], [-3.31, 7.64, 17.08], [-1.66, 6.69, 20.33], [-3.31, 7.64, 21.99], [-1.66, 6.69, 23.65], [-3.32, 7.65, 26.88], [-1.65, 6.7, 28.52], [-3.3, 7.65, 30.19], [4.97, 0.96, 7.18], [3.31, 1.91, 8.83], [4.97, 0.95, 10.48], [3.31, 1.91, 13.76], [4.96, 0.96, 15.42], [3.31, 1.91, 17.08], [4.96, 0.96, 20.33], [3.31, 1.91, 21.99], [4.96, 0.96, 23.65], [3.3, 1.92, 26.88], [4.96, 0.96, 28.53], [3.31, 1.91, 30.18], [3.31, 3.82, 7.18], [1.66, 4.78, 8.83], [3.31, 3.82, 10.48], [1.66, 4.78, 13.76], [3.31, 3.82, 15.42], [1.66, 4.78, 17.08], [3.31, 3.82, 20.33], [1.66, 4.78, 21.99], [3.31, 3.82, 23.65], [1.66, 4.78, 26.88], [3.3, 3.83, 28.54], [1.65, 4.79, 30.19], [1.66, 6.69, 7.18], [0.0, 7.64, 8.83], [1.66, 6.69, 10.48], [0.0, 7.64, 13.76], [1.66, 6.69, 15.42], [0.0, 7.64, 17.08], [1.66, 6.69, 20.33], [0.0, 7.64, 21.99], [1.66, 6.69, 23.65], [0.0, 7.65, 26.86], [1.65, 6.7, 28.53], [0.0, 7.65, 30.18], [8.28, 0.96, 7.18], [6.62, 1.91, 8.83], [8.28, 0.95, 10.48], [6.62, 1.91, 13.76], [8.27, 0.96, 15.42], [6.62, 1.91, 17.08], [8.27, 0.96, 20.33], [6.62, 1.91, 21.99], [8.27, 0.96, 23.65], [6.62, 1.92, 26.88], [8.27, 0.96, 28.54], [6.61, 1.91, 30.2], [6.62, 3.82, 7.18], [4.97, 4.78, 8.83], [6.62, 3.82, 10.48], [4.96, 4.78, 13.76], [6.62, 3.82, 15.42], [4.96, 4.78, 17.08], [6.62, 3.82, 20.33], [4.96, 4.78, 21.99], [6.62, 3.82, 23.65], [4.96, 4.79, 26.89], [6.62, 3.83, 28.55], [4.96, 4.79, 30.2], [4.97, 6.69, 7.18], [3.31, 7.64, 8.83], [4.97, 6.69, 10.48], [3.31, 7.64, 13.76], [4.96, 6.69, 15.42], [3.31, 7.64, 17.08], [4.96, 6.69, 20.33], [3.31, 7.64, 21.99], [4.96, 6.69, 23.65], [3.31, 7.65, 26.88], [4.96, 6.7, 28.55], [3.3, 7.65, 30.2], [1.85, 7.06, 52.52], [4.7, 8.51, 53.28], [2.48, 3.82, 53.3], [0.72, 8.21, 51.99], [2.97, 4.21, 51.8], [1.95, 0.74, 51.38], [4.48, 4.94, 51.43], [4.5, 0.79, 50.93], [1.93, 5.16, 50.83], [5.27, 7.15, 50.57], [3.05, 2.87, 50.73], [5.4, 5.52, 49.91], [3.04, 1.15, 50.03], [5.42, 3.81, 49.34], [2.93, 8.08, 49.34], [1.58, 1.57, 49.01], [3.9, 5.76, 48.98], [4.02, 1.79, 48.65], [1.45, 6.11, 48.56], [5.48, 2.6, 47.99], [2.97, 6.91, 47.97], [1.98, 3.43, 47.35], [4.46, 7.73, 47.35], [4.48, 3.74, 46.99], [1.99, 8.04, 46.99], [5.46, 1.42, 46.62], [2.98, 5.72, 46.62], [0.55, 8.31, 46.0], [3.03, 4.01, 46.0], [5.56, 6.61, 45.37], [3.08, 2.31, 45.37], [1.59, 4.3, 45.0], [-0.89, 8.6, 45.0], [4.09, 4.6, 44.66], [1.61, 0.3, 44.66], [5.58, 5.41, 44.01], [3.1, 1.11, 44.01], [2.11, 6.23, 43.39], [4.59, 1.93, 43.39], [4.6, 6.53, 43.03], [2.12, 2.23, 43.03], [5.59, 4.21, 42.66], [-1.86, 8.51, 42.66], [5.64, 2.51, 42.04], [3.16, 6.81, 42.04], [5.69, 0.8, 41.41], [3.21, 5.1, 41.41], [1.72, 7.09, 41.03], [4.2, 2.79, 41.03], [4.22, 7.4, 40.7], [1.73, 3.1, 40.7], [0.74, 8.21, 40.05], [3.22, 3.91, 40.05], [2.23, 0.42, 39.43], [4.72, 4.72, 39.43], [4.73, 0.72, 39.07], [2.25, 5.02, 39.07], [5.7, 7.01, 38.7], [3.23, 2.72, 38.7], [5.74, 5.33, 38.06], [3.27, 1.02, 38.08], [5.72, 3.64, 37.4], [3.26, 7.93, 37.5], [1.82, 1.35, 37.11], [4.28, 5.66, 37.06], [4.31, 1.6, 36.69], [1.82, 5.91, 36.71], [5.8, 2.4, 36.08], [3.25, 6.82, 36.1], [2.31, 3.22, 35.36], [4.73, 7.64, 35.55], [4.85, 3.5, 34.98], [2.28, 7.92, 35.13], [5.99, 1.28, 34.73], [3.32, 5.63, 34.71], [-4.14, 7.89, 34.15], [3.38, 4.0, 34.25], [1.07, 6.73, 33.34], [3.08, 3.58, 32.73], [4.33, 0.16, 33.31], [-3.12, 7.06, 52.52], [-0.26, 8.51, 53.28], [7.45, 3.82, 53.3], [-4.25, 8.21, 51.99], [-2.0, 4.21, 51.8], [6.91, 0.74, 51.38], [-0.49, 4.94, 51.43], [9.46, 0.79, 50.93], [6.89, 5.16, 50.83], [0.3, 7.15, 50.57], [8.01, 2.87, 50.73], [0.44, 5.52, 49.91], [8.01, 1.15, 50.03], [0.46, 3.81, 49.34], [-2.04, 8.08, 49.34], [6.54, 1.57, 49.01], [-1.06, 5.76, 48.98], [-0.94, 1.79, 48.65], [6.41, 6.11, 48.56], [0.52, 2.6, 47.99], [-2.0, 6.91, 47.97], [6.94, 3.43, 47.35], [-0.5, 7.73, 47.35], [-0.49, 3.74, 46.99], [-2.97, 8.04, 46.99], [0.5, 1.42, 46.62], [-1.99, 5.72, 46.62], [-4.42, 8.31, 46.0], [-1.94, 4.01, 46.0], [0.6, 6.61, 45.37], [8.05, 2.31, 45.37], [6.56, 4.3, 45.0], [4.07, 8.6, 45.0], [-0.88, 4.6, 44.66], [6.57, 0.3, 44.66], [0.61, 5.41, 44.01], [8.06, 1.11, 44.01], [-2.86, 6.23, 43.39], [-0.38, 1.93, 43.39], [-0.36, 6.53, 43.03], [7.09, 2.23, 43.03], [0.62, 4.21, 42.66], [3.11, 8.51, 42.66], [0.67, 2.51, 42.04], [-1.81, 6.81, 42.04], [0.73, 0.8, 41.41], [-1.76, 5.1, 41.41], [-3.25, 7.09, 41.03], [-0.76, 2.79, 41.03], [-0.75, 7.4, 40.7], [6.7, 3.1, 40.7], [-4.22, 8.21, 40.05], [-1.74, 3.91, 40.05], [7.2, 0.42, 39.43], [-0.25, 4.72, 39.43], [-0.23, 0.72, 39.07], [-2.72, 5.02, 39.07], [0.74, 7.0, 38.71], [8.2, 2.72, 38.71], [0.78, 5.31, 38.06], [8.24, 1.03, 38.09], [0.8, 3.63, 37.33], [-1.7, 7.93, 37.49], [6.77, 1.35, 37.13], [-0.7, 5.61, 37.09], [-0.68, 1.62, 36.71], [-3.13, 5.91, 36.71], [0.83, 2.34, 36.02], [-1.66, 6.79, 36.11], [7.29, 3.32, 35.53], [-0.15, 7.58, 35.62], [-0.14, 3.43, 34.91], [-2.61, 7.87, 35.11], [0.92, 1.15, 34.75], [-1.5, 5.62, 34.7], [0.68, 8.15, 34.14], [-1.65, 3.98, 34.28], [5.98, 6.22, 33.83], [7.81, 3.37, 32.86], [-4.98, 8.47, 32.85]], "largest_force_eV_per_A": 0.066}, "notes_on_the_results": {"warnings": ["AlF₃'s bare levels, and so the dipole, are those of its partly filled plane, and may be far from a real surface's. So may the line-up, where the crystals hardly bond.", "The joined cell has rearranged, moving an atom of F in AlF₃ by 1.7 Å, and another search could end elsewhere.", "Alone, the slab of AlF₃ has rearranged, moving an atom of F by 1.8 Å, much as in the joined cell. Its bare levels are that slab's, and the work is measured against it."]}, "run_times": ["structure search with the learned potential PET-MAD and D3 (268 atoms): 988 s on 16 vCPUs (AMD EPYC).", "r²SCAN+rVV10 potentials and edges of a bulk crystal in our DFT code, 2 runs (6 to 8 atoms): 5 to 9 s each on 16 vCPUs (AMD EPYC).", "HSE06 band edges of a bulk crystal in our DFT code, 2 runs (6 to 8 atoms): 9 to 10 s each on 16 vCPUs (AMD EPYC, Intel Xeon).", "r²SCAN+rVV10 relaxation of a slab in our DFT code, 3 runs (108 to 268 atoms): 140 to 1,232 s each on 16 vCPUs (AMD EPYC).", "r²SCAN+rVV10 single point of a slab in our DFT code (268 atoms): 585 s on 60 vCPUs (Intel Xeon).", "r²SCAN+rVV10 single point of a slab in our DFT code, 2 runs (108 to 160 atoms): 167 to 230 s each on 16 vCPUs (AMD EPYC, Intel Xeon)."]}